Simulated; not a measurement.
{"formula": "Y3Zn3In2", "space_group": "Cmcm", "property": "Bader charges", "method": {"name": "r²SCAN, with Bader's analysis of the density", "program": "our DFT code", "known_error": "In our tests on over 100 crystals, our DFT code's and VASP's mean charges of an element differed by 0.01 e in the median, and by about 0.3 e at most, in perchlorates, where our DFT code's match a calculation with all the electrons."}, "notes": ["Sites are numbered by element in the order of the structure's list, and are given only where an element's atoms differ by 0.05 e or more.", "A Bader charge is not an oxidation state: in a salt it's usually smaller, and in an alloy it also counts how the atoms share the space.", "Our own script averages the atoms' charges, and gives any maximum of the density on a bond between two like atoms of a non-metal or metalloid to those atoms.", "Electrons between the atoms, as in an electride, count as an atom's unless the density has a maximum there."], "caution": "The crystal's structure or ground state is in some doubt; see the notes after the results.", "structure": {"cell": {"a": 4.433, "b": 11.198, "c": 14.702}, "sites": [["Y", "4c", 0, 0.1377, 0.25], ["Y", "8f", 0, 0.4229, 0.1154], ["Zn", "4c", 0, 0.855, 0.25], ["Zn", "8f", 0, 0.1, 0.037], ["In", "8f", 0, 0.2881, 0.5947]], "relaxed_in": "r²SCAN", "starting_structure": "a guess, made by putting other elements into a known structure and scaling its cell"}, "values": {"mean_charges_e": {"Y": 1.55, "Zn": -0.96, "In": -0.88}, "charges_of_unlike_sites_e": {"Zn1": -1.44, "Zn2": -0.73}, "mean_basin_volumes_Å3": {"Y": 18.2, "Zn": 23.6, "In": 28.4}}, "ground_state": {"method": "r²SCAN", "program": "our DFT code", "energy_above_hull_meV_per_atom": 56, "magnetic_order": "ferromagnetic", "kind_of_order_is_decided_in_this_method": false}, "notes_on_the_results": {"notes": ["The remaining notes are on the crystal's structure and ground state.", "The magnetic order is undecided, since a rougher run with opposed spins, which are slight within the atomic spheres, ended near or below parallel spins and wasn't followed up. DFT often gives a metal weak moments that the real one lacks, so this one's may not be real."]}, "run_times": {"this_property": ["Our DFT code, r²SCAN single point with Bader charges (16 atoms, 288 k-points, spin-polarised): 93 s on 16 vCPUs (Intel Xeon)."]}}